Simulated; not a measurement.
{"formula": "Ca9In4", "space_group": "I4/m", "property": "plasma frequency and Fermi velocity", "method": {"name": "r²SCAN", "program": "The DFT code and BoltzTraP2 26.3.1", "known_error": "In our tests on 28 metals, its plasma frequencies missed the measured ones by 13% in the median and were mostly too high, most of all in the magnets Fe and FeSn, at 1.7 and 2.6 times the measured."}, "notes": ["BoltzTraP2 interpolated the bands from 1311 irreducible k-points. The sums over the Fermi surface are at 300 K, without spin–orbit coupling. The plasma frequency is Drude's, unscreened. All electrons are taken to have one mean free path λ, which isn't calculated. Correlations that make electrons heavier are left out.", "These are the figures of the magnetic order that is given, and can change much with that order."], "caution": "The crystal's structure or ground state is in some doubt; see the notes after the results.", "values": {"plasma_frequency_eV": 1.88, "rms_fermi_velocity_1e5_m_per_s": 2.36, "resistivity_times_mean_free_path_1e-16_ohm_m2": 35.9, "lowest_plasma_frequency_eV": 1.65, "highest_plasma_frequency_eV": 1.99, "resistivity_times_mean_free_path_along_best_axis_1e-16_ohm_m2": 32.7, "resistivity_times_mean_free_path_along_worst_axis_1e-16_ohm_m2": 45.0, "spin_polarisation_of_current_percent": 9}, "structure": {"cell": {"a": 12.628, "c": 5.39}, "sites": [["Ca", "2a", 0, 0, 0], ["Ca", "8h", 0.1133, 0.3834, 0], ["Ca", "8h", 0.3117, 0.6058, 0], ["In", "8h", 0.095, 0.762, 0]], "relaxed_in": "r²SCAN", "starting_structure": "a guess, made by putting other elements into another crystal's structure, and relaxing or resizing it with learned potentials"}, "ground_state": {"method": "r²SCAN", "program": "dft", "energy_above_hull_meV_per_atom": 21, "magnetic_order": "ferromagnetic", "kind_of_order_is_decided_in_this_method": false}, "notes_on_the_results": {"notes": ["The plasma frequency is 1.99 eV in the ab plane and 1.65 along c, with a root mean square of 1.88.", "The resistivity times λ is 32.7 × 10⁻¹⁶ Ω m² in the ab plane and 45.0 along c, with a harmonic mean of 35.9.", "The mean plasma frequency is 1.39 eV for the majority spin and 1.27 eV for the minority spin, which add in squares. In these sums the two spins have 0.45 and 0.36 states per eV and atom, with root-mean-square velocities of 2.34 and 2.38 × 10⁵ m/s. With one relaxation time, the current's spin polarisation is 9%, in favour of the majority spin.", "The remaining notes are on the crystal's structure and ground state.", "The magnetic order is undecided, since a rougher run with opposed spins, which are slight within the atomic spheres, ended near or below parallel spins and wasn't followed up. DFT often gives a metal weak moments that the real one lacks, so this one's may not be real."]}, "run_times": {"this_property": ["r²SCAN single point with band energies, 10 runs (13 atoms, 192 k-points, spin-polarised): from 34 s (bands at 31 k-points) to 97 s (bands at 656 k-points) on 16 vCPUs (AMD EPYC), summing to 11 min.", "BoltzTraP2, band interpolation and Boltzmann transport, 5 runs (13 atoms): from 5 s (13 bands, 31 irreducible k-points) to 13 s (14 bands, 1,311 irreducible k-points) on 4 vCPUs (AMD EPYC), summing to 34 s.", "Together these used 3.0 vCPU-hours."]}}